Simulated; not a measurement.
{"property": "ideal tensile strength", "host": "CdTe", "host_structure": "zinc-blende", "load": "tension along [2 1 1]", "series": ["Ideal strengths of zinc-blende CdTe", "The ideal strength of zinc-blende crystals in tension along [2 1 1]"], "definition": "The crystal is stretched along [2 1 1], which is z, with its atoms and the other five stresses relaxed. The x axis is along [0 1 -1]. The ideal strength is the first peak of the true stress against the engineering strain, along a path that keeps the cell's periodicity and the symmetry that the load leaves. It is an upper bound for a crystal with no defects, and real ones usually fail far below it.", "method": "r²SCAN, PBEsol and RPBE each relaxed the crystal and followed its own path, in VASP 6.6.1 (a patched build), in a cell of 2 atoms with 3,456 k-points and Gaussian smearing of 0.1 eV. All values are from plane waves to 600 eV and the PAW datasets Cd_GW and Te (but Te_GW in HSE06). Stresses were corrected for the basis's Pulay stress. An optimiser of ours relaxed whatever the load's symmetry leaves free, until what was left should change the stress by about 1% or 0.02 GPa, though a point, even the peak, can be some 6% high where the crystal is about to give way. The highest point was then nudged, within that symmetry, and relaxed again more tightly. A fall of under 2% or 0.03 GPa isn't counted as a peak. The peak is the highest calculated point, so its strain can be off by half a step, and its stress can be about 2% low. HSE06 is a single point at r²SCAN's peak, on 108 k-points. Its stress is the slope of its energy along that path, with r²SCAN's change to the finer mesh added, so it only estimates its own peak. The runs had no spin. r²SCAN's path was tested near its highest stress, and further back if it was unstable there. The test took the phonons by finite displacements (Phonopy), at the 16 wavevectors of a supercell of 32 atoms with 28 k-points, and long waves in every direction from the elastic constants under that stress. It misses instabilities at other wavevectors, and any that has healed by that strain. Wavevectors are in the conventional cell's reciprocal vectors. Gaps are those on the k-mesh. There is no spin–orbit coupling, zero-point motion or temperature.", "known_errors": "On the cases calculated so far, the main method missed its check against published measurements, most of them taken from abstracts or at second hand: the limit in tension should be at least the strength of the best whiskers, nanowires and sheets, and was 2.4 times that at the median of 31 axes. But it was over 10% below in 5, mostly fcc metals along [1 1 0], whose measurements are themselves doubtful. Over all, the order was right in 84% of the pairs whose measurements differ by over 30%. In a sample of cases, a finer k-mesh with less smearing moved most peaks by under 1%, but several metals' by up to 7%. Where a curve pauses, the mesh can also decide whether that pause counts as the first peak, and so change the value severalfold. Single points in a second code, our DFT code, on the same structures gave most peak stresses within 2%, and all over 1 GPa within 6%. Where PBEsol's peak was estimated in the same way as HSE06's, as a test, it missed that functional's own by 1% at the median, but by over 10% in a few cases.", "peak_stress_GPa": {"r2SCAN": 6.33, "PBEsol": 6.72, "RPBE": 4.21, "HSE06": 6.17}, "agreement": "The methods span 2.51 GPa, or 43% of their mean size.", "strain_at_the_peak_percent": {"r2SCAN": 19.0, "PBEsol": 20.0, "RPBE": 15.7}, "how_the_path_ends": {"r2SCAN, PBEsol and RPBE": "The stress passes through a smooth peak."}, "earlier_instability": "In r²SCAN no tested phonon or long wave is clearly unstable at a strain of 17.5%, where the stress is 98% of its highest.", "peak_stress_over_modulus_under_this_load_r2SCAN": 0.159, "unstrained_crystal": {"space_group": "F-43m (216)", "conventional_cell_to_which_the_indices_refer": {"r2SCAN": {"a_ang": 6.554}, "PBEsol": {"a_ang": 6.489}, "RPBE": {"a_ang": 6.717}}, "modulus_under_this_load_from_the_elastic_constants_r2SCAN_GPa": 40, "the_same_from_a_parabola_through_the_path's_first_three_points_r2SCAN_GPa": 41, "structure_r2SCAN": {"cell_ang": [[0.0, 3.784, 2.675], [-2.317, 0.0, 4.013], [2.317, 0.0, 4.013]], "atoms_ang": ["Cd 0.000 0.000 0.000", "Te 0.000 0.946 2.675"]}}, "path_r2SCAN": {"columns": ["strain_percent", "stress_GPa", "energy_meV_per_atom", "volume_change_percent", "strain_along_x_percent", "strain_along_y_percent", "the_Cd–Te_bond_that_stretches_most_ang", "gap_eV"], "rows": ["0.0 | 0.0 | 0.0 | 0.0 | 0.0 | 0.0 | 2.838 | 1.16", "1.0 | 0.4 | 0.4 | 0.3 | -0.4 | -0.2 | 2.845 | 1.13", "2.5 | 1.0 | 2.7 | 0.8 | -1.1 | -0.6 | 2.854 | 1.07", "5.0 | 2.04 | 10.9 | 1.6 | -2.0 | -1.3 | 2.878 | 0.97", "7.5 | 3.06 | 24.3 | 2.4 | -2.8 | -2.0 | 2.905 | 0.86", "10.0 | 4.03 | 42.7 | 3.1 | -3.6 | -2.8 | 2.938 | 0.76", "12.5 | 4.92 | 65.7 | 4.0 | -4.2 | -3.5 | 2.978 | 0.66", "15.0 | 5.68 | 92.5 | 4.9 | -4.7 | -4.3 | 3.029 | 0.58", "17.5 | 6.22 | 122.2 | 6.0 | -5.0 | -5.1 | 3.098 | 0.54", "19.0 | 6.33 | 141.3 | 7.0 | -5.0 | -5.4 | 3.163 | 0.55", "20.0 | 6.29 | 153.2 | 7.6 | -4.9 | -5.7 | 3.207 | 0.58", "21.2 | 6.1 | 168.4 | 8.6 | -4.8 | -5.9 | 3.276 | 0.63", "22.5 | 5.58 | 182.8 | 10.2 | -4.3 | -6.0 | 3.374 | 0.74"]}, "tests_of_stability_r2SCAN": {"columns": ["strain_percent", "lowest_phonon", "stiffness_of_the_softest_long_wave_GPa"], "rows": ["17.5 | 0.76 THz at q = (0, 0.5, -0.5) | 2.0"]}, "path_PBEsol_strain_percent_and_stress_GPa": "0.0 0.0; 1.0 0.4; 2.5 1.0; 5.0 2.06; 7.5 3.09; 10.0 4.08; 12.5 4.99; 15.0 5.81; 17.5 6.44; 20.0 6.72; 21.2 6.7; 21.9 6.65; 22.5 6.42", "path_RPBE_strain_percent_and_stress_GPa": "0.0 0.0; 1.0 0.36; 2.5 0.87; 5.0 1.76; 7.5 2.58; 10.0 3.3; 12.5 3.89; 15.0 4.19; 15.7 4.21; 16.2 4.18; 16.9 4.1; 17.5 3.94", "at_the_highest_stress_r2SCAN": {"space_group": "Cm (8)", "stresses_xx_yy_zz_yz_xz_xy_GPa_tension_positive": [0.0, 0.01, 6.33, 0.0, 0.0, 0.0], "bonds_in_the_cell_with_their_lengths_unstrained_and_here_ang": ["1 Cd–Te: 2.84 to 3.16", "2 Cd–Te: 2.84 to 2.89", "1 Cd–Te: 2.84 to 2.82"], "structure": {"cell_ang": [[0.0, 3.579, 2.867], [-2.201, 0.0, 4.777], [2.201, 0.0, 4.777]], "atoms_ang": ["Cd 0.000 0.064 0.018", "Te 0.000 0.831 3.087"]}}, "gaps_there_on_HSE06's_mesh_eV": {"HSE06": 0.83, "r2SCAN": 0.55}, "run_times": ["r²SCAN relaxation of the crystal, in VASP (2 atoms): 207 s on 16 vCPUs (AMD EPYC).", "r²SCAN relaxations along the path, in VASP, 3 runs (2 atoms): 1,289 to 1,351 s each on 16 vCPUs (AMD EPYC).", "HSE06 single point at the peak, in VASP (2 atoms): 392 s on 32 vCPUs (AMD EPYC).", "r²SCAN single point at the peak, in VASP (2 atoms): 32 s on 16 vCPUs (AMD EPYC).", "r²SCAN phonons and stiffness of the unstrained crystal, in VASP (32 atoms): 2,375 s on 32 vCPUs (AMD EPYC).", "r²SCAN phonons and stiffness of the strained crystal, in VASP (32 atoms): 5,602 s on 32 vCPUs (AMD EPYC).", "PBEsol relaxation of the crystal, in VASP (2 atoms): 34 s on 16 vCPUs (AMD EPYC).", "PBEsol relaxations along the path, in VASP, 2 runs (2 atoms): 194 to 1,244 s each on 16 vCPUs (AMD EPYC).", "RPBE relaxation of the crystal, in VASP (2 atoms): 53 s on 16 vCPUs (AMD EPYC).", "RPBE relaxations along the path, in VASP, 2 runs (2 atoms): 177 to 1,244 s each on 16 vCPUs (AMD EPYC)."]}